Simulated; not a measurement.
{"formula": "Ba8Bi4Zr3O24", "space_group": "I4/mmm", "property": "band gap", "method": {"name": "HSE06, without phonons or spin–orbit coupling, but for the values that name the coupling", "program": "dft", "known_error": "In our tests on 150 semiconductors to which it gave 1 to 4 eV, HSE06 missed the measured gap by 0.3 eV on average, and was up to about 1 eV too narrow in ionic ones."}, "notes": ["Whether the gap is direct is left open, since the calculated cell is nearly 4 copies of a smaller one, whose bands it folds together.", "The change that spin–orbit coupling makes to the gap is from HSE06 made self-consistent with it."], "structure": {"cell": {"a": 8.45, "c": 16.993}, "sites": [["Ba", "16m", 0.2346, 0.2346, 0.3813], ["Bi", "4c", 0, 0.5, 0], ["Bi", "4e", 0, 0, 0.244], ["Zr", "2a", 0, 0, 0], ["Zr", "4d", 0, 0.5, 0.25], ["O", "4e", 0, 0, 0.123], ["O", "4e", 0, 0, 0.3628], ["O", "8g", 0, 0.5, 0.1272], ["O", "8i", 0.2457, 0, 0], ["O", "8j", 0.2363, 0.5, 0], ["O", "16n", 0, 0.2524, 0.2459]], "relaxed_in": "r²SCAN", "starting_structure": "a guess, made by putting other elements into another crystal's structure, and relaxing or resizing it with learned potentials"}, "values": {"band_gap_eV": 3.21, "gap_type": null, "least_direct_gap_eV": null, "band_gap_with_spin_orbit_eV": 3.24}, "ground_state": {"method": "r²SCAN", "program": "dft", "energy_above_hull_meV_per_atom": 0, "band_gap_eV": 2.22, "band_gap_with_spin_orbit_eV": 2.26, "magnetic_order": "none"}, "run_times": {"this_property": ["HSE06 single point with band energies, 2 runs (39 atoms): 29 s (9 k-points, bands at 2 k-points) and 53 s (16 k-points, bands at 4 k-points) on 16 vCPUs (AMD EPYC).", "HSE06+SOC single point with band energies (39 atoms, 9 k-points, bands at 2 k-points): 2.2 min on 32 vCPUs (AMD EPYC).", "Together these used 91 vCPU-minutes."]}}